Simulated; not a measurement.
{"formula": "LaCm3O4Br4", "space_group": "Amm2", "property": "orbital make-up of the electronic states", "method": {"name": "r²SCAN+rVV10, with Löwdin's projections of the states", "program": "our DFT code", "known_error": "In our tests on 61 crystals, our DFT code and VASP agreed within 0.05 eV on a centre and 1 point on a share nine times in ten, but another choice of orbitals often changes a share by 10 to 60% of itself, and typically moves a centre by 0.1 eV, or by 0.3 for an early metal's d and 0.7 for a metal's p."}, "notes": ["Our DFT code projects the states on free atoms' orbitals, made orthogonal by Löwdin's method, and our own script averages over energy, so counts and shares are approximate.", "A shell's centre is the mean energy of the middle 80% of its filled states, over all its element's atoms, and its marks are the means around their 10% and 90% points. Its count includes its share of the bonds, so a formally empty shell has one too.", "What a shell has below the lowest energy that is counted, as in the 2s bands of N, O and F, is left out, so its count can be short.", "Energies are from the valence-band top, and states are counted down to −12 eV. A shell may have gaps between its marks, so its centre is a mean and needn't be a level. Weight in a distant band can pull a mark far out, and the centre too.", "In reality the 5f states of Cm are much changed by spin–orbit coupling and by correlation, which are left out, so their figures are only a rough guide.", "The shares of the highest filled and the lowest empty state are means over any states that are degenerate with them. Those within 0.3 eV can differ, since a flatter band nearby can outweigh that state.", "The rest of the states lies in shells that aren't named, such as most elements' outer s, or in no orbital, as between the atoms. Most metals' empty p shells aren't projected on, so their neighbours' counts and shares take in part of that weight.", "The d shells of La and Cm are wide enough to take in part of the neighbours' states, so their weight in the filled states can be too high.", "The f shell of La is empty in the free atom, so its count is mixed in from other states, and its weight in the filled states depends much on the projection.", "r²SCAN puts the empty f levels of La too low, so their share of the lowest empty states can be too high.", "These states are calculated without spin–orbit coupling, which would split Br 4p.", "The remaining notes are on the crystal's structure and ground state.", "Nearly all the compounds of Cm from which the hull is built are copies of like elements' compounds, so a missing competing phase is likelier than usual.", "The gap in r²SCAN+rVV10 is typically 20 to 30% too narrow, by our tests.", "With spin–orbit coupling a gap in r²SCAN+rVV10 is usually too narrow, so it needn't be nearer the real one than the gap without.", "r²SCAN+rVV10 can choose the wrong magnetic order, or give one to a crystal that really has none."], "caution": "The crystal's structure or ground state is in some doubt; see the notes after the results.", "structure": {"cell": {"a": 4.005, "b": 8.007, "c": 15.324}, "sites": [["La", "2a", 0, 0, 0], ["Cm", "2a", 0, 0, 0.4928], ["Cm", "4e", 0.5, 0.2491, 0.84], ["O", "2b", 0.5, 0, 0.4157], ["O", "2b", 0.5, 0, 0.918], ["O", "4d", 0, 0.2472, 0.4166], ["Br", "2a", 0, 0, 0.2386], ["Br", "2a", 0, 0, 0.7429], ["Br", "4e", 0.5, 0.2405, 0.5957]], "relaxed_in": "r²SCAN+rVV10", "starting_structure": "a guess, made by putting other elements into another crystal's structure, with its cell estimated from like compounds, by learned potentials and a fit to DFT's volumes"}, "values": {"filled_shells": {"La 5d": {"electrons_per_atom": 1.2, "centre_eV": -2.76, "lower_mark_eV": -3.8, "upper_mark_eV": -1.3}, "La 4f": {"electrons_per_atom": 0.2, "centre_eV": -1.78, "lower_mark_eV": -3.2, "upper_mark_eV": -0.4}, "Cm 6d": {"electrons_per_atom": 1.2, "centre_eV": -2.76, "lower_mark_eV": -3.8, "upper_mark_eV": -1.0}, "Cm 5f": {"electrons_per_atom": 7.1, "centre_eV": -0.98, "lower_mark_eV": -2.2, "upper_mark_eV": -0.3}, "O 2p": {"electrons_per_atom": 4.7, "centre_eV": -2.34, "lower_mark_eV": -3.6, "upper_mark_eV": -0.5}, "Br 4p": {"electrons_per_atom": 5.4, "centre_eV": -2.02, "lower_mark_eV": -3.5, "upper_mark_eV": -0.7}}, "shares_within_0.3_eV_of_the_valence_band_top_percent": {"Cm 5f": 52, "O 2p": 30, "Br 4p": 13, "Cm 6d": 3, "the rest": 1}, "shares_within_0.3_eV_of_the_conduction_band_bottom_percent": {"Cm 5f": 86, "Cm 6d": 5, "La 4f": 3, "La 5d": 2, "Br 4p": 1, "the rest": 3}, "shares_of_the_highest_filled_state_percent": {"Cm 5f": 57, "O 2p": 32, "Cm 6d": 7, "Br 4p": 4, "the rest": 1}, "shares_of_the_lowest_empty_state_percent": {"Cm 5f": 52, "Cm 6d": 19, "La 4f": 10, "La 5d": 10, "the rest": 9}}, "ground_state": {"method": "r²SCAN+rVV10", "program": "our DFT code", "energy_above_hull_meV_per_atom": 4, "magnetic_order": "antiferromagnetic"}, "notes_on_the_results": {"notes": ["The remaining notes are on the crystal's structure and ground state.", "The crystal's strongest bonds, judged by their lengths, formed layers before its relaxation, and now form a three-dimensional network."]}, "run_times": {"this_property": ["Our DFT code, r²SCAN+rVV10 single point with density of states (24 atoms, 54 k-points, 392-point k-mesh for the density of states, spin-polarised): 8.4 min on 16 vCPUs (Intel Xeon)."]}}